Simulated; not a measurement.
{"series": "Single impacts of Ar at 25 eV on bare monoclinic HfO₂(-111), at 30° from the normal", "what_changes": "the aim, and with it the azimuth", "about": "These values are gathered from the members' own records, and the series may have further members that aren't given here. A pair of members is compared in the methods that have both. The methods disagree on it if two put it in opposite orders, each by more than any stated margin, and it's otherwise too close to tell if one is within that margin. Signs are counted likewise. A percentage is null where the mean size is within the margin. Agreement between methods doesn't show that they're right.", "quantities": [{"quantity": "the share of its energy that the projectile takes away, in %", "methods_and_checks": ["Each value is from one trajectory of a neutral atom into a slab at rest, by Born–Oppenheimer dynamics in VASP in the functional that is named. It hasn't been checked against measurements. The periodic cells are small, which can change what leaves and the damage. Such cells were tested against much larger ones with Ar, on a learned potential. Where either cell lost an atom off its top, both lost as many in about 70%. The counts of broken bonds differed by 28% of their mean. Bonds are judged by distance."], "members": [{"member": "point 1 of an evenly scattered sequence", "note": "In r²SCAN: The Ar is reflected, and keeps 12.18 eV (48.7% of its energy). Nothing else leaves within 154 fs. No bond is left broken or new.", "r²SCAN": 48.7}, {"member": "point 2 of an evenly scattered sequence", "note": "In r²SCAN: The Ar is reflected, and keeps 13.33 eV (53.3% of its energy). Nothing else leaves within 251 fs. No bond is left broken or new.", "r²SCAN": 53.3}]}, {"quantity": "the projectile's greatest depth beneath the host's highest atom, in Å", "methods_and_checks": ["Each value is from one trajectory of a neutral atom into a slab at rest, by Born–Oppenheimer dynamics in VASP in the functional that is named. It hasn't been checked against measurements."], "members": [{"member": "point 1 of an evenly scattered sequence", "r²SCAN": -0.23}, {"member": "point 2 of an evenly scattered sequence", "r²SCAN": -0.08}]}, {"quantity": "the greatest kinetic energy of any of the slab's atoms, in eV", "methods_and_checks": ["Each value is from one trajectory of a neutral atom into a slab at rest, by Born–Oppenheimer dynamics in VASP in the functional that is named. It hasn't been checked against measurements."], "members": [{"member": "point 1 of an evenly scattered sequence", "r²SCAN": 8.99}, {"member": "point 2 of an evenly scattered sequence", "r²SCAN": 7.94}]}, {"quantity": "the potential energy at the step with the greatest force on the projectile, in eV", "methods_and_checks": ["Single points in VASP on structures from one r²SCAN trajectory for each member, counted from the slab at rest and the projectile far away. All the methods share those structures, and what an impact leaves is partly chance, so their agreement doesn't make a jump between members a trend. No such energy has been checked against a measurement."], "members": [{"member": "point 1 of an evenly scattered sequence", "r²SCAN": 19.02, "r²SCAN+rVV10": 18.82, "PBEsol": 18.26, "RPBE": 19.84}, {"member": "point 2 of an evenly scattered sequence", "r²SCAN": 17.48, "r²SCAN+rVV10": 17.27, "PBEsol": 16.78, "RPBE": 18.28}], "agreement": {"margin": 0.2, "all methods": {"on_each_member's_sign": {"agree": 2, "disagree": 0}, "on_each_pair's_order": {"agree": 1, "disagree": 0}}, "r²SCAN+rVV10 against r²SCAN": {"on_each_member's_sign": {"agree": 2, "disagree": 0}, "on_each_pair's_order": {"agree": 1, "disagree": 0}, "mean_difference": -0.205, "mean_absolute_difference_as_percent_of_the_mean_size": 1.1, "mean_absolute_difference_in_changes_between_members_as_percent_of_their_mean_size": 0.6}, "PBEsol against r²SCAN": {"on_each_member's_sign": {"agree": 2, "disagree": 0}, "on_each_pair's_order": {"agree": 1, "disagree": 0}, "mean_difference": -0.73, "mean_absolute_difference_as_percent_of_the_mean_size": 4.0, "mean_absolute_difference_in_changes_between_members_as_percent_of_their_mean_size": 3.9}, "RPBE against r²SCAN": {"on_each_member's_sign": {"agree": 2, "disagree": 0}, "on_each_pair's_order": {"agree": 1, "disagree": 0}, "mean_difference": 0.81, "mean_absolute_difference_as_percent_of_the_mean_size": 4.4, "mean_absolute_difference_in_changes_between_members_as_percent_of_their_mean_size": 1.3}}}]}